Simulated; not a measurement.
{"reaction": "Ru(PhEt) + H2S → RuH(PhEt)(SH)", "what": "Oxidative addition in the gas: the metal inserts into the S–H bond of H2S.", "abbreviations": {"PhEt": "ethylbenzene, C8H10"}, "about": "One reaction of two uncharged molecules in the gas. The first is a precursor for atomic layer or chemical vapour deposition, a fragment of one or the product of its earlier exchanges, and the other a co-reactant, etchant, by-product or radical that it may meet. Such reactions run where doses overlap, and are only analogues of those on a surface. The reaction was listed by rule, so the same pair may react faster in another way, and its molecules may never have been made. Each is taken as a monomer, though some, such as BH3 and many of Al's, dimerise. Formulas show which atoms are joined, and no multiple bonds.", "method": {"program": "PySCF 2.15.1, in Gaussian basis sets with density fitting. Elements beyond Kr have scalar-relativistic core potentials, and lighter ones no relativity.", "search": "The learned potential OrbMol-v2 searched each molecule's shapes, conformers and spins. It sought the path from random guesses with the bonds half made, and by drawing the free molecules together, and followed each saddle down on both sides. Isomers of one complex are taken to interconvert freely.", "structures": "The lowest few forms of each molecule and the lowest path's saddles were relaxed in ωB97X-D3(BJ), in def2-TZVP with def2-SVP on C and H. So were that path's intermediates, and the reactants' complex and the deepest one where the potential binds them by over 34 kJ/mol, in one whole spin. That functional also gave the harmonic vibrations (by finite differences), the dipoles, the Mayer bond orders and the Hirshfeld charges, whose free atoms are spherical, spin-restricted Hartree–Fock ones. A structure that is marked as repeated is ωB97X-V's instead, as are its vibrations.", "energies": "Single points on those structures in def2-TZVPD, with no counterpoise correction. ωB97M-V is the main method, and each molecule has the spin that is lowest in it. Open shells are unrestricted, and so is a singlet saddle, pair's complex or molecule with a partly filled d shell, where ωB97X-D3(BJ) finds that lower. Those states were tested for stability only in that functional, from which the others start. The d⁰ molecules of Cr, Ru and Os were tested too, unless a doubt says otherwise, but are taken as open shells only where all four functionals prefer that by 8 kJ/mol or more, since exact exchange favours it. Other singlet molecules are restricted and untested. r²SCAN has no exact exchange, and usually puts barriers too low. Spin–orbit coupling is left out, but for the levels of free O, OH and halogen atoms, which are from separate first-order PBE0 runs in our DFT code.", "thermal_terms": "Ideal gases at 1 bar, of rigid rotors with unscaled harmonic vibrations, each in one conformer. The entropy of modes under about 100 cm⁻¹ is damped by Grimme's formula. All the methods share these terms.", "rates": "Transition-state theory from the free reactants over each saddle, with Eckart's tunnelling. That is in series with their meeting, as hard spheres 5 Å across, and with the products' parting, by detailed balance with such a meeting (or for a single product, with its falling apart at kT/h). They're forward rates, in the limit of high pressure, with any complex in a steady state. An error of 10 kJ/mol changes one eightfold at 300 °C. The shared entropies' error can be tenfold too, and isn't in the spread."}, "known_errors": ["Against measurements on small molecules, ωB97M-V missed three of our five marks. Its reaction enthalpies are off by 7 kJ/mol on average (8%) in 27 cases with no transition metal, which passed, and by 20 (24%) in 14 with one, which missed. Its 16 rates of abstraction are off threefold on average, which passed. Its 12 other rates are off twentyfold, and their changes between like cases by 106%, which missed. The worst are its only two of transition metals: Ti(NMe2)4 with NH3 is ten million times too slow, for no known reason, and Fe(CO)4 with H2, which changes spin, 20,000 times too fast. Its 20 activation energies are off by 7 kJ/mol (42%), which missed. In that order CCSD(T), which lacks that Ti case, is off by 6%, 16%, elevenfold, eightfold and 21%. Four more cases have no calculated rate. Nearly all the rates are of silanes and germanes, and none is of Mo, W, Ru, Rh or Ir, nor of an exchange between centres, a silylation, an addition to an oxo or a transfer of O.", "In 47 random cases with a rate, most of them small, a separate search from other random starts gave one over ten times higher in 1 (2%), by 300,000 times, and over ten times lower in 2.", "DFT refines only the potential's lowest saddle for a stage, unless that fails. "], "molecules": {"Ru(PhEt)": {"repeated": "So it was repeated in ωB97X-V, which gave any structure and vibrations here. ", "spin": "triplet", "other_spins_over_it_kJ_mol": {"singlet, as one determinant that mixes spins (⟨S²⟩ is 1.01 in ωB97M-V), so the pure spin's gap can be twice this": {"ωB97M-V": 33.5, "PW6B95-D3(BJ)": 30.1, "PBE0-D3(BJ)": 32.8, "r²SCAN-D4": 36.8}}, "charges_e": ["Ru +0.20"], "dipole_D": 0.59, "symmetry_number": 1}, "H2S": {"spin": "singlet", "reacting_bonds": ["S–H 1.34 Å, order 0.99"], "charges_e": ["S -0.13"], "dipole_D": 1.16, "symmetry_number": 2}, "RuH(PhEt)(SH)": {"spin": "singlet", "reacting_bonds": ["Ru–S 2.23 Å, order 1.14", "Ru–H 1.61 Å, order 0.90"], "charges_e": ["Ru +0.25"], "dipole_D": 4.52, "symmetry_number": 1}}, "the_parted_bond_in_the_product": "S–H 2.66 Å, order 0.05", "reaction_enthalpy_at_298_K_kJ_mol": {"ωB97M-V": -227.2, "PW6B95-D3(BJ)": -233.7, "PBE0-D3(BJ)": -239.3, "r²SCAN-D4": -269.8, "range": "42.6 kJ/mol, 18% of their mean size", "signs": "agree"}, "of_which_zero_point_kJ_mol": 13.5, "reaction_entropy_at_298_K_J_mol_K": -167.7, "ωB97M-V_reaction_free_energy_at_1_bar_kJ_mol": {"100 °C": -164.2, "200 °C": -146.9, "300 °C": -129.7, "400 °C": -112.6}, "paths": [{"whole_spin": "singlet", "tries": 88, "path": "The lowest found. A lower one may exist.", "stages": [{"saddle_between": "the reactants' complex and the product, by descents in DFT", "imaginary_mode_cm-1": "522i", "enthalpy_over_the_free_reactants_at_298_K_kJ_mol": {"ωB97M-V": -47.6, "PW6B95-D3(BJ)": -53.1, "PBE0-D3(BJ)": -60.1, "r²SCAN-D4": -74.4, "range": "26.8 kJ/mol, 46% of their mean size", "signs": "agree"}, "of_which_zero_point_kJ_mol": 3.6, "entropy_at_298_K_J_mol_K": -144.7, "parting": ["S–H 1.38 Å, order 0.86"], "forming": ["Ru–S 2.40 Å, order 0.58", "Ru–H 2.22 Å, order 0.12"], "charge_on_the_first_reactants_atoms_e": -0.07, "spin_on_them": 0.03, "structure_Å": "Ru 0.00 0.00 0.00; C -1.03 1.23 -3.36; H -1.40 0.24 -3.67; H -1.58 1.53 -2.45; H -1.29 1.94 -4.17; C 0.47 1.22 -3.10; H 1.01 0.93 -4.02; H 0.81 2.25 -2.87; C 0.91 0.31 -1.97; C 0.48 -1.05 -1.91; H -0.20 -1.44 -2.68; C 0.89 -1.89 -0.85; H 0.52 -2.92 -0.80; C 1.75 -1.39 0.17; H 2.05 -2.04 1.00; C 2.20 -0.05 0.11; H 2.86 0.35 0.89; C 1.80 0.80 -0.96; H 2.14 1.83 -1.00; S -1.89 -0.33 1.43; H -1.77 -1.56 1.97; H -0.77 0.16 2.07"}]}, {"whole_spin": "triplet", "tries": 208, "path": "The lowest found. A lower one may exist.", "stages": [{"saddle_between": "the reactants' complex and the product, by descents on the potential, whose saddle is like this one", "imaginary_mode_cm-1": "463i", "enthalpy_over_the_free_reactants_at_298_K_kJ_mol": {"ωB97M-V": -80.1, "PW6B95-D3(BJ)": -83.6, "PBE0-D3(BJ)": -91.2, "r²SCAN-D4": -105.1, "range": "25.0 kJ/mol, 28% of their mean size", "signs": "agree"}, "of_which_zero_point_kJ_mol": 5.4, "entropy_at_298_K_J_mol_K": -143.0, "parting": ["S–H 1.38 Å, order 0.86"], "forming": ["Ru–S 2.41 Å, order 0.55", "Ru–H 2.21 Å, order 0.11"], "charge_on_the_first_reactants_atoms_e": -0.08, "spin_on_them": 1.85, "structure_Å": "Ru 0.00 0.00 0.00; C -1.83 1.80 -2.76; H -2.22 0.78 -2.90; H -2.11 2.13 -1.75; H -2.34 2.46 -3.48; C -0.31 1.85 -2.94; H -0.06 1.63 -3.99; H 0.05 2.87 -2.74; C 0.45 0.88 -2.06; C 0.25 -0.53 -2.18; H -0.49 -0.90 -2.89; C 0.99 -1.44 -1.38; H 0.82 -2.52 -1.49; C 1.93 -0.96 -0.44; H 2.49 -1.66 0.19; C 2.13 0.44 -0.29; H 2.85 0.82 0.44; C 1.40 1.35 -1.11; H 1.57 2.43 -1.01; S -2.26 0.53 0.66; H -1.35 1.55 0.79; H -2.30 0.28 1.98"}]}], "rates": {"whole_spin": "triplet", "°C": [100, 200, 300, 400], "log10_rate_constant_cm3_per_molecule_and_s": {"ωB97M-V": [-9.4, -9.3, -9.3, -9.3], "PW6B95-D3(BJ)": [-9.4, -9.3, -9.3, -9.3], "PBE0-D3(BJ)": [-9.4, -9.3, -9.3, -9.3], "r²SCAN-D4": [-9.4, -9.3, -9.3, -9.3], "range": [0.0, 0.0, 0.0, 0.0]}, "ωB97M-V_log10_chance_per_collision": [0.0, 0.0, 0.0, 0.0], "ωB97M-V_limited_at_300_°C_by": "the reactants' meeting, so this is only a ceiling, and the need to line up can make the real rate far lower", "ωB97M-V_tunnelling_factor_at_the_highest_saddle": [1.0, 1.0, 1.0, 1.0]}, "doubts": ["A single product has to lose its energy in collisions, so at a reactor's low pressure the rate can be far lower, or the product may fall apart in another way.", "Some of these results are doubtful; see the notes after them."], "notes_on_the_results": {"doubts": ["The singlet saddle mixes spins (⟨S²⟩ is 1.00 in ωB97M-V, for 0), so one determinant describes it poorly, and nothing was projected out.", "The rate is the triplet path's, which the products in their lowest spins can reach only by a change of spin. That crossing wasn't calculated, and can make it far slower, unless they can first form in that spin at little cost.", "Its highest saddle lies below the free reactants in electronic energy, where transition-state theory overstates the rate. No barrier was sought on the way into the complex before it."]}, "run_times": ["search over shapes, conformers and spins, with the learned potential OrbMol-v2, 3 runs (3 to 22 atoms): 6 to 181 s each on 4 vCPUs (AMD EPYC, Intel Xeon).", "ωB97X-D3(BJ) relaxations and vibrations, and single points in four functionals, in PySCF, 2 runs (19 to 22 atoms): 3,535 to 4,205 s each on 16 vCPUs (Intel Xeon).", "ωB97X-D3(BJ) relaxations and vibrations, and single points in four functionals, in PySCF (3 atoms): 7 s on 4 vCPUs (Intel Xeon).", "search for a reaction's path, with the learned potential OrbMol-v2, 3 runs (22 atoms): 420 to 690 s each on 16 vCPUs (AMD EPYC, Intel Xeon).", "ωB97X-D3(BJ) single points along a path, and a saddle search from its top, in PySCF (22 atoms): 12,790 s on 8 vCPUs (Intel Xeon).", "ωB97X-D3(BJ) saddle search and vibrations, and single points in four functionals, in PySCF (22 atoms): 3,721 s on 8 vCPUs (AMD EPYC).", "ωB97X-V relaxations and vibrations, and single points in four functionals, in PySCF (19 atoms): 1,352 s on 32 vCPUs (AMD EPYC)."]}